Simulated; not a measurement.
{"solid": "ZrCl4", "about": "A crystal that was calculated as a possible film or rival in conductors' atomic layer deposition. It may be unstable, or no solid at these temperatures. It was relaxed from a database's structure, with no shaking. No other forms were searched, so this needn't be the lowest or the usual one.", "method": "Plane-wave PAW DFT, with no Hubbard U or spin–orbit coupling. rev-vdW-DF2 made the structures, and the other functionals are single points on those. Each energy had a search for lower electronic states, and is extrapolated to no smearing. optB88-vdW is close kin to rev-vdW-DF2, so their agreement shows little, and RPBE has no dispersion, which leaves layered and molecular crystals strained or unbound. Every functional's thermal terms come from rev-vdW-DF2's harmonic phonons (by phonopy), at a fixed volume, with no electronic, magnetic or configurational entropy. Melting, sublimation and other changes of phase are ignored.", "lab_check": "This sort of solid hasn't been checked against measurements here.", "formation_in_eV_an_atom": {"from": "solid Zr and Cl₂ as an ideal gas at 1 bar", "static_energy": {"rev-vdW-DF2": -1.986, "r²SCAN+rVV10": -2.163, "optB88-vdW": -2.073, "RPBE": -1.762}, "agreement_on_that": "The methods agree on the sign, and range over 0.40 eV an atom, or 20% of their mean.", "enthalpy_at_298_K": {"rev-vdW-DF2": -1.97, "r²SCAN+rVV10": -2.147, "optB88-vdW": -2.058, "RPBE": -1.746}, "free_energy_at_200_°C": {"rev-vdW-DF2": -1.676, "r²SCAN+rVV10": -1.853, "optB88-vdW": -1.764, "RPBE": -1.452}, "free_energy_at_300_°C": {"rev-vdW-DF2": -1.616, "r²SCAN+rVV10": -1.794, "optB88-vdW": -1.704, "RPBE": -1.392}, "free_energy_at_400_°C": {"rev-vdW-DF2": -1.557, "r²SCAN+rVV10": -1.735, "optB88-vdW": -1.645, "RPBE": -1.333}}, "in_rev-vdW-DF2": {"space_group": "P2/c (13)", "volume_in_Å³_an_atom": 27.79, "shortest_distances_in_Å": {"Cl–Cl": 3.335, "Cl–Zr": 2.33}, "structure": {"cell": {"a_Å": 6.344, "b_Å": 7.429, "c_Å": 6.229, "alpha": 90.0, "beta": 108.78, "gamma": 90.0}, "fractional_positions": "Zr 0.0000 0.8340 0.7500; Zr 0.0000 0.1660 0.2500; Cl 0.7436 0.3655 0.0169; Cl 0.2292 0.8918 0.4965; Cl 0.7708 0.1082 0.5035; Cl 0.2564 0.6345 0.9831; Cl 0.7708 0.8918 0.0035; Cl 0.7436 0.6345 0.5169; Cl 0.2564 0.3655 0.4831; Cl 0.2292 0.1082 0.9965"}, "phonons": {"atoms_in_the_supercell": 30, "highest_in_cm⁻¹_with_no_LO–TO_splitting": 400, "zero_point_energy_in_eV_an_atom": 0.032, "entropy_at_298_K_in_J/K_a_mole_of_formula_units": 184.1}}, "Kohn–Sham_gap_in_eV_on_the_k-mesh,_which_can_miss_the_band_edges_or_a_crossing": {"rev-vdW-DF2": 3.51, "r²SCAN+rVV10": 3.95, "optB88-vdW": 3.53, "RPBE": 3.62}, "doubts": ["Some of these results are doubtful; see the notes after them."], "notes_on_the_results": {"doubts": ["3.6% of its modes are imaginary, down to 67i cm⁻¹, so either this structure would distort or the supercell or its k-mesh is too small. They count as 50 cm⁻¹, which makes its entropy doubtful."]}, "run_times": ["rev-vdW-DF2 relaxation of a crystal (10 atoms): 44 s on 16 vCPUs (Intel Xeon).", "rev-vdW-DF2 single point, with a search for lower electronic states (10 atoms): 26 s on 16 vCPUs (Intel Xeon).", "r²SCAN+rVV10 single point, with a search for lower electronic states (10 atoms): 17 s on 16 vCPUs (AMD EPYC).", "optB88-vdW single point, with a search for lower electronic states (10 atoms): 13 s on 16 vCPUs (AMD EPYC).", "RPBE single point, with a search for lower electronic states (10 atoms): 15 s on 16 vCPUs (Intel Xeon).", "rev-vdW-DF2 forces for phonopy's finite displacements, in the DFT code (30 atoms): 108 s on 16 vCPUs (Intel Xeon)."]}